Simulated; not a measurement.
{"formula": "Hf2Au3", "space_group": "P4/nmm", "property": "orbital make-up of the electronic states", "method": {"name": "r²SCAN, with Löwdin's projections of the states", "program": "our DFT code", "known_error": "In our tests on 61 crystals, our DFT code and VASP agreed within 0.05 eV on a centre and 1 point on a share nine times in ten, but another choice of orbitals often changes a share by 10 to 60% of itself, and typically moves a centre by 0.1 eV, or by 0.3 for an early metal's d and 0.7 for a metal's p."}, "notes": ["Our DFT code projects the states on free atoms' orbitals, made orthogonal by Löwdin's method, and our own script averages over energy, so counts and shares are approximate.", "A shell's centre is the mean energy of the middle 80% of its filled states, over all its element's atoms, and its marks are the means around their 10% and 90% points. Its count includes its share of the bonds, so a formally empty shell has one too.", "Energies are from the Fermi level, and states are counted down to −12 eV, or −17 for Hf 5d. A shell may have gaps between its marks, so its centre is a mean and needn't be a level. Weight in a distant band can pull a mark far out, and the centre too.", "Densities of states are of both spins, and are converged to about 5%, except beside narrow peaks and in dips. Those at the Fermi level are averaged over about 0.1 eV, so beside a steep edge they take in its tail.", "The rest of the states lies in shells that aren't named, such as most elements' outer s, or in no orbital, as between the atoms. Most metals' empty p shells aren't projected on, so their neighbours' counts and shares take in part of that weight.", "These states are calculated without spin–orbit coupling, which would split Au 5d and Hf 5d."], "structure": {"origin_choice": 2, "cell": {"a": 3.525, "c": 15.067}, "sites": [["Hf", "2c", 0.25, 0.25, 0.0615], ["Hf", "2c", 0.25, 0.25, 0.647], ["Au", "2c", 0.25, 0.25, 0.2588], ["Au", "2c", 0.25, 0.25, 0.4521], ["Au", "2c", 0.25, 0.25, 0.8433]], "relaxed_in": "r²SCAN", "starting_structure": "a guess, made by putting other elements into a structure that a learned potential had relaxed, and scaling its cell"}, "values": {"filled_shells": {"Hf 5d": {"electrons_per_atom": 3.1, "centre_eV": -2.75, "lower_mark_eV": -6.8, "upper_mark_eV": -0.5}, "Au 5d": {"electrons_per_atom": 9.5, "centre_eV": -5.52, "lower_mark_eV": -7.0, "upper_mark_eV": -4.0}}, "states_at_the_fermi_level_per_eV_per_atom": 0.29, "mean_states_per_eV_per_atom_in_ranges_from_the_fermi_level": {"−1.5 to 0 eV": 0.47, "−0.3 to 0 eV": 0.32, "0 to 0.3 eV": 0.34, "0 to 1.5 eV": 0.58}, "shares_at_the_fermi_level_percent": {"Hf 5d": 68, "Au 5d": 10, "the rest": 22}, "states_at_the_fermi_level_per_eV_per_atom_of_its_element": {"Hf 5d": 0.49, "Au 5d": 0.046}}, "ground_state": {"method": "r²SCAN", "program": "our DFT code", "energy_above_hull_meV_per_atom": 0, "magnetic_order": "none"}, "notes_on_the_results": {"notes": ["Within 1.5 eV of the Fermi level the density of states, per eV and atom and averaged over about 0.1 eV, is highest (1.07) at +1.30 eV. Within 1.5 eV of the Fermi level it is lowest (0.25) at +0.40 eV."]}, "run_times": {"this_property": ["Our DFT code, r²SCAN single point with density of states (10 atoms, 300 k-points, 1,805-point k-mesh for the density of states): 24 s on 16 vCPUs (AMD EPYC)."]}}